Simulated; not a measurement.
{"material": "P2₁ Te₂O₅(10-1) on P6₃/mmc MoTe₂(0001)", "family": "junctions of semiconductors and insulators", "design": {"substrate": "MoTe2", "film": "Te2O5", "fit": 1}, "method": "One abrupt interface between two stoichiometric slabs in vacuum, at 0 K, with the film strained to the substrate. Indices are on the axes of each space group's standard setting. Each crystal was relaxed beforehand in r²SCAN+rVV10 in VASP. The learned potential PET-MAD ranked its faces and endings, and with D3 chose the arrangement, and but for magnetic metals and some other magnets set the film's thinning and inner displacements and each slab's far face, which DFT holds as they are. r²SCAN+rVV10 in our DFT code (PAW, 480 eV, dipole correction) relaxed up to 6 Å on each side of the interface, and the same atoms of each slab alone, for up to three pairs of endings. The values are those of the pair with the highest work of separation less the cost of its two cuts, which is the potential's less what the bare slabs gain in DFT. Band edges are those of the unstrained bulk crystals in HSE06, plus any spin–orbit shift from r²SCAN in VASP, lined up by the atoms' potentials in each slab's middle, and followed to the interface along any field there.", "check_against_measurements": {"summary": "The valence offsets were compared with published measurements on 103 pairs, whatever face was measured, and the conduction offsets on 40, many of them derived from measured gaps. They were 0.91 and 0.93 eV off (root mean square). Half of the valence offsets were within 0.38 eV, but 19 missed by over 1 eV, and the worst by 3.9 eV. Sorted afterwards, those with a face that is said to be made neutral by a partly filled plane, or with a warning of a field, did no better than predicting no change, and those with a gap of over 6 eV were about 1.2 eV off. The work and the dipole are unchecked. About a fifth of the library was added after this comparison: most of its magnets, ordered alloys and semimetals, every crystal of over 24 atoms, and those with Pr, Nd or a noble gas.", "properties": {"valence offset": {"bar": "missed, with a mean error in a change of 0.92 eV, against a bar of 0.35 and 1.76 for predicting no change", "least_change_taken_as_resolved": "0.95 eV"}, "conduction offset": {"bar": "missed, with a mean error in a change of 0.70 eV, against a bar of 0.35 and 1.42 for predicting no change", "least_change_taken_as_resolved": "0.95 eV"}}}, "warnings": ["Nothing tests how far the two crystals would react in time, or whether this interface could be grown. Other faces, endings or oxygen contents can give very different values."], "substrate": {"formula": "MoTe2", "space_group": "P6_3/mmc", "lattice_lengths_A": [3.546, 3.546, 14.239], "face": "(0001)", "cells_in_the_ending": 1, "outer_planes_before_relaxing": "Te, Mo at 1.8 Å", "on_the_relaxed_bare_face": "each element's outermost atom lies at a depth of 0.0 Å for Te and 1.8 Å for Mo", "hse06_gap_eV": 1.21, "r2scan_rvv10_gap_without_spin_orbit_coupling_eV": 0.9, "spin_orbit_coupling_included": true, "bare_ionisation_energy_eV": 5.14, "bare_electron_affinity_eV": 3.93}, "film": {"formula": "Te2O5", "space_group": "P2_1", "lattice_lengths_A": [5.371, 4.681, 7.903], "face": "(10-1)", "cells_in_the_ending": 1, "outer_planes_before_relaxing": "O₂, Te₂ at 0.9 Å, O₂ at 1.5 Å, O at 1.9 Å", "on_the_relaxed_bare_face": "each element's outermost atom lies at a depth of 0.0 Å for O and 1.0 Å for Te", "note": "The lattice lengths are the unstrained crystal's, and the bare levels the strained film's.", "hse06_gap_eV": 3.33, "r2scan_rvv10_gap_without_spin_orbit_coupling_eV": 2.56, "spin_orbit_coupling_included": true, "bare_ionisation_energy_eV": 8.53, "bare_electron_affinity_eV": 5.2}, "fit": "2 cells of Te₂O₅(10-1) on 7 of MoTe₂(0001), with [1-11] along [5-4-10], in 76.2 Å² and 196 atoms; the film is strained by +0.2% and −2.2% in the plane and −0.5% along its normal", "values": {"valence_offset_eV": -2.88, "conduction_offset_eV": -0.75, "work_of_separation_J_per_m2": 0.31, "shortest_distance_across_A": 3.07, "interface_dipole_eV": 0.51, "alignment": "staggered (type II), with the lower conduction edge in Te₂O₅ and the higher valence edge in MoTe₂"}, "standard_errors": {}, "definitions": {"valence_offset_eV": "The film's valence edge less the substrate's.", "conduction_offset_eV": "The film's conduction edge less the substrate's.", "work_of_separation_J_per_m2": "The energy to part the interface into two relaxed slabs, with the film still strained.", "shortest_distance_across_A": "The shortest distance between an atom of the substrate and one of the film.", "interface_dipole_eV": "How far joining raises the film's levels against the substrate's, from where a common vacuum level puts them."}, "search": ["the learned potential PET-MAD, with D3's dispersion, relaxed 32 placings, and has a work of separation of 0.44 J/m² for this one", "MoTe₂ ends, before relaxing and in one cell of its face, in Te, Mo at 1.8 Å", "Te₂O₅ ends, before relaxing and in one cell of its face, in O₂, Te₂ at 0.9 Å, O₂ at 1.5 Å, O at 1.9 Å", "Te₂O₅ is chiral, and the search may have laid it in either hand"], "other_endings": [], "bonding": "shortest distance across 3.07 Å (O–Te, the film's atom first); contacts within 1.17 times their covalent radii and 0.7 Å of both atoms' shortest: none", "structure": {"cell_A": [[-1.773, 9.212, 0.0], [-7.092, -6.142, 0.0], [0.0, 0.0, 60.48]], "symbols": "Te Mo Te Te Mo Te Te Mo Te Te Mo Te Te Mo Te Te Mo Te Te Mo Te Te Mo Te Te Mo Te Te Mo Te Te Mo Te Te Mo Te Te Mo Te Te Mo Te Te Mo Te Te Mo Te Te Mo Te Te Mo Te Te Mo Te Te Mo Te Te Mo Te Te Mo Te Te Mo Te Te Mo Te Te Mo Te Te Mo Te Te Mo Te Te Mo Te O O Te Te O O O O O O Te Te O O O O Te Te O O O O O O Te Te O O O O Te Te O O O O O O Te Te O O O O Te Te O O O O O O Te Te O O O O Te Te O O O O O O Te Te O O O O Te Te O O O O O O Te Te O O O O Te Te O O O O O O Te Te O O O O Te Te O O O O O O Te Te O O", "substrate_atoms": 84, "positions_from_the_learned_potential_A": [[-3.55, -2.05, 6.78], [-5.33, -1.02, 8.57], [-3.55, -2.05, 10.37], [-5.32, -1.02, 13.84], [-3.55, -2.05, 15.64], [-5.32, -1.02, 17.43], [-3.55, -2.05, 20.96], [-5.32, -1.02, 22.76], [-3.55, -2.05, 24.55], [-5.32, -1.04, 28.04], [-3.54, -2.06, 29.83], [-5.31, -1.01, 31.6], [-5.32, 1.02, 6.78], [-7.1, 2.05, 8.57], [-5.32, 1.02, 10.37], [-7.09, 2.05, 13.84], [-5.32, 1.02, 15.64], [-7.09, 2.05, 17.43], [-5.32, 1.02, 20.96], [-7.09, 2.05, 22.76], [-5.32, 1.02, 24.55], [-7.1, 2.05, 28.03], [-5.32, 1.02, 29.81], [-7.08, 2.05, 31.62], [-1.78, 1.02, 6.78], [-3.55, 2.05, 8.57], [-1.78, 1.02, 10.37], [-3.55, 2.05, 13.84], [-1.77, 1.02, 15.64], [-3.55, 2.05, 17.43], [-1.77, 1.02, 20.96], [-3.55, 2.05, 22.76], [-1.77, 1.02, 24.55], [-3.53, 2.04, 28.03], [-1.77, 1.01, 29.83], [-3.55, 2.03, 31.6], [-3.55, 4.09, 6.78], [-5.33, 5.12, 8.57], [-3.55, 4.09, 10.37], [-5.32, 5.12, 13.84], [-3.55, 4.09, 15.64], [-5.32, 5.12, 17.43], [-3.55, 4.09, 20.96], [-5.32, 5.12, 22.76], [-3.55, 4.09, 24.55], [-5.31, 5.11, 28.04], [-3.54, 4.09, 29.84], [-5.31, 5.1, 31.63], [-7.1, 4.09, 6.78], [-7.1, -4.09, 8.57], [-7.1, 4.09, 10.37], [-7.09, -4.09, 13.84], [-7.09, 4.09, 15.64], [-7.09, -4.09, 17.43], [-7.09, 4.09, 20.96], [-7.09, -4.09, 22.76], [-7.09, 4.09, 24.55], [-7.1, -4.09, 28.04], [-7.09, 4.1, 29.82], [-7.09, -4.09, 31.62], [-7.1, -2.05, 6.78], [-1.78, 5.12, 8.57], [-7.1, -2.05, 10.37], [-1.77, 5.12, 13.84], [-7.09, -2.05, 15.64], [-1.77, 5.12, 17.43], [-7.09, -2.05, 20.96], [-1.77, 5.12, 22.76], [-7.09, -2.05, 24.55], [-1.77, 5.12, 28.05], [-7.09, -2.04, 29.84], [-1.77, 5.11, 31.64], [-1.78, 7.17, 6.78], [-1.78, -1.02, 8.57], [-1.78, 7.16, 10.37], [-1.77, -1.02, 13.84], [-1.77, 7.17, 15.64], [-1.77, -1.02, 17.43], [-1.77, 7.17, 20.96], [-1.77, -1.02, 22.76], [-1.77, 7.17, 24.55], [-1.77, -1.03, 28.04], [-1.77, 7.16, 29.85], [-1.77, -1.03, 31.65], [-5.55, 1.53, 53.28], [-6.93, -3.4, 53.7], [-2.02, 6.55, 52.68], [-7.43, -2.19, 52.49], [-8.34, 2.11, 52.01], [-7.31, -0.25, 52.24], [-2.11, 0.88, 51.63], [-1.23, 3.43, 50.89], [-6.77, -4.9, 50.66], [-6.1, 3.13, 50.83], [-1.44, 1.7, 50.02], [-7.84, 2.58, 50.16], [-6.65, -0.77, 49.4], [-1.34, -0.08, 49.18], [-0.53, 2.55, 48.5], [-7.28, 3.6, 48.33], [-7.71, -1.12, 47.63], [-5.88, -3.93, 47.61], [-6.93, 0.53, 47.04], [-2.57, 1.0, 47.11], [-2.43, 8.32, 46.65], [-6.96, -4.43, 46.09], [-7.11, 2.68, 45.6], [-4.67, 1.6, 45.68], [-0.05, 0.07, 45.1], [-6.36, 0.96, 45.1], [-1.75, 0.62, 44.52], [-1.7, 7.52, 44.21], [-6.28, -5.17, 43.58], [-5.87, 1.97, 43.32], [-2.79, 0.38, 42.73], [-6.28, 3.71, 42.71], [-2.02, 2.02, 42.14], [-1.2, -0.58, 42.21], [-8.16, 0.6, 41.75], [-7.37, 3.21, 41.19], [-5.74, 1.1, 40.7], [-6.85, -3.05, 40.78], [-7.55, 1.56, 40.19], [-1.45, 2.45, 40.2], [-2.08, 8.3, 39.47], [-7.46, -0.21, 39.32], [-6.64, 2.44, 38.6], [-1.02, 3.42, 38.39], [-3.16, 7.89, 37.68], [-4.89, 2.08, 37.78], [-0.64, 0.35, 36.99], [-1.53, 6.98, 37.15], [-6.68, -1.04, 36.95], [-5.77, 1.5, 36.14], [-0.56, 2.68, 35.6], [-7.24, 4.37, 35.79], [-5.98, -0.28, 35.36], [-0.17, 0.81, 35.16], [-7.09, 0.32, 34.07], [-2.13, 1.2, 34.45], [-2.01, 4.6, 53.28], [-3.39, -0.33, 53.7], [-5.56, 3.48, 52.68], [-3.88, 0.88, 52.49], [-4.79, 5.18, 52.01], [-3.76, 2.82, 52.24], [-5.66, -2.19, 51.63], [-4.78, 0.36, 50.89], [-3.22, -1.83, 50.66], [-2.56, 6.2, 50.83], [-4.99, -1.37, 50.02], [-4.3, 5.65, 50.16], [-3.11, 2.3, 49.4], [-4.89, -3.15, 49.18], [-4.07, -0.52, 48.5], [-3.73, 6.67, 48.33], [-4.16, 1.95, 47.63], [-2.33, -0.86, 47.61], [-3.38, 3.6, 47.04], [-6.11, -2.07, 47.11], [-5.98, 5.25, 46.65], [-3.41, -1.36, 46.09], [-3.56, 5.75, 45.6], [-1.12, 4.67, 45.68], [-3.59, -3.0, 45.1], [-2.82, 4.03, 45.1], [-5.29, -2.46, 44.52], [-5.24, 4.45, 44.21], [-2.73, -2.1, 43.58], [-2.33, 5.04, 43.32], [-6.34, -2.7, 42.73], [-2.74, 6.78, 42.71], [-5.56, -1.05, 42.14], [-4.75, -3.65, 42.21], [-4.61, 3.67, 41.75], [-3.82, 6.28, 41.19], [-2.2, 4.17, 40.7], [-3.3, 0.02, 40.78], [-4.0, 4.63, 40.19], [-5.0, -0.62, 40.2], [-5.63, 5.21, 39.46], [-3.91, 2.87, 39.29], [-3.1, 5.52, 38.61], [-4.54, 0.34, 38.38], [-6.71, 4.81, 37.68], [-1.34, 5.16, 37.8], [-4.12, -2.75, 36.99], [-5.1, 3.89, 37.11], [-3.16, 2.05, 36.89], [-2.21, 4.64, 36.16], [-4.05, -0.41, 35.51], [-3.66, 7.45, 35.79], [-2.48, 2.89, 35.33], [-3.66, -2.32, 35.15], [-3.6, 3.62, 34.12], [-5.63, -2.04, 34.6]], "relaxed_positions_A": [[-3.55, -2.05, 6.78], [-5.33, -1.02, 8.57], [-3.55, -2.05, 10.37], [-5.32, -1.02, 13.84], [-3.55, -2.05, 15.64], [-5.32, -1.02, 17.43], [-3.55, -2.05, 20.96], [-5.32, -1.02, 22.76], [-3.55, -2.05, 24.55], [-5.32, -1.04, 28.01], [-3.53, -2.06, 29.8], [-5.3, -1.01, 31.57], [-5.32, 1.02, 6.78], [-7.1, 2.05, 8.57], [-5.32, 1.02, 10.37], [-7.09, 2.05, 13.84], [-5.32, 1.02, 15.64], [-7.09, 2.05, 17.43], [-5.32, 1.02, 20.96], [-7.09, 2.05, 22.76], [-5.32, 1.02, 24.55], [-7.1, 2.04, 28.01], [-5.32, 1.02, 29.79], [-7.08, 2.05, 31.6], [-1.78, 1.02, 6.78], [-3.55, 2.05, 8.57], [-1.78, 1.02, 10.37], [-3.55, 2.05, 13.84], [-1.77, 1.02, 15.64], [-3.55, 2.05, 17.43], [-1.77, 1.02, 20.96], [-3.55, 2.05, 22.76], [-1.77, 1.02, 24.55], [-3.53, 2.04, 28.01], [-1.77, 1.0, 29.82], [-3.55, 2.02, 31.58], [-3.55, 4.09, 6.78], [-5.33, 5.12, 8.57], [-3.55, 4.09, 10.37], [-5.32, 5.12, 13.84], [-3.55, 4.09, 15.64], [-5.32, 5.12, 17.43], [-3.55, 4.09, 20.96], [-5.32, 5.12, 22.76], [-3.55, 4.09, 24.55], [-5.31, 5.1, 28.01], [-3.53, 4.08, 29.81], [-5.31, 5.1, 31.6], [-7.1, 4.09, 6.78], [-7.1, -4.09, 8.57], [-7.1, 4.09, 10.37], [-7.09, -4.09, 13.84], [-7.09, 4.09, 15.64], [-7.09, -4.09, 17.43], [-7.09, 4.09, 20.96], [-7.09, -4.09, 22.76], [-7.09, 4.09, 24.55], [-7.09, -4.09, 28.03], [-7.09, 4.09, 29.8], [-7.08, -4.1, 31.6], [-7.1, -2.05, 6.78], [-1.78, 5.12, 8.57], [-7.1, -2.05, 10.37], [-1.77, 5.12, 13.84], [-7.09, -2.05, 15.64], [-1.77, 5.12, 17.43], [-7.09, -2.05, 20.96], [-1.77, 5.12, 22.76], [-7.09, -2.05, 24.55], [-1.76, 5.11, 28.02], [-7.09, -2.05, 29.82], [-1.78, 5.11, 31.62], [-1.78, 7.17, 6.78], [-1.78, -1.02, 8.57], [-1.78, 7.16, 10.37], [-1.77, -1.02, 13.84], [-1.77, 7.17, 15.64], [-1.77, -1.02, 17.43], [-1.77, 7.17, 20.96], [-1.77, -1.02, 22.76], [-1.77, 7.17, 24.55], [-1.76, -1.04, 28.02], [-1.77, 7.15, 29.82], [-1.77, -1.04, 31.62], [-5.56, 1.53, 53.3], [-6.94, -3.4, 53.72], [-2.03, 6.55, 52.7], [-7.44, -2.18, 52.51], [-8.35, 2.11, 52.03], [-7.31, -0.25, 52.26], [-2.12, 0.88, 51.65], [-1.24, 3.43, 50.91], [-6.77, -4.9, 50.68], [-6.11, 3.13, 50.85], [-1.45, 1.71, 50.04], [-7.85, 2.58, 50.18], [-6.66, -0.76, 49.42], [-1.35, -0.07, 49.2], [-0.54, 2.55, 48.52], [-7.29, 3.6, 48.35], [-7.71, -1.12, 47.65], [-5.88, -3.93, 47.63], [-6.94, 0.53, 47.06], [-2.57, 1.0, 47.13], [-2.44, 8.32, 46.67], [-6.97, -4.42, 46.11], [-7.12, 2.68, 45.62], [-4.67, 1.6, 45.7], [-0.05, 0.07, 45.12], [-6.37, 0.96, 45.12], [-1.76, 0.62, 44.54], [-1.7, 7.52, 44.23], [-6.29, -5.17, 43.6], [-5.88, 1.98, 43.34], [-2.8, 0.38, 42.75], [-6.29, 3.71, 42.73], [-2.02, 2.03, 42.16], [-1.21, -0.57, 42.23], [-8.17, 0.6, 41.77], [-7.38, 3.21, 41.21], [-5.75, 1.11, 40.72], [-6.86, -3.05, 40.8], [-7.55, 1.56, 40.21], [-1.46, 2.46, 40.22], [-2.07, 8.29, 39.5], [-7.47, -0.2, 39.35], [-6.64, 2.42, 38.64], [-1.02, 3.43, 38.45], [-3.14, 7.94, 37.63], [-4.9, 2.08, 37.82], [-0.55, 0.35, 36.98], [-1.55, 6.96, 37.17], [-6.7, -1.05, 37.0], [-5.79, 1.48, 36.23], [-0.58, 2.71, 35.62], [-7.23, 4.44, 35.77], [-6.01, -0.28, 35.41], [-0.17, 0.86, 35.12], [-7.12, 0.32, 34.15], [-2.14, 1.17, 34.57], [-2.01, 4.6, 53.3], [-3.4, -0.32, 53.72], [-5.57, 3.48, 52.7], [-3.89, 0.89, 52.51], [-4.8, 5.18, 52.03], [-3.77, 2.82, 52.26], [-5.67, -2.19, 51.65], [-4.79, 0.36, 50.91], [-3.23, -1.83, 50.68], [-2.56, 6.2, 50.85], [-5.0, -1.36, 50.04], [-4.31, 5.65, 50.18], [-3.12, 2.31, 49.42], [-4.89, -3.14, 49.2], [-4.08, -0.52, 48.52], [-3.74, 6.67, 48.35], [-4.17, 1.95, 47.65], [-2.34, -0.86, 47.63], [-3.39, 3.6, 47.06], [-6.12, -2.07, 47.13], [-5.99, 5.25, 46.67], [-3.42, -1.35, 46.11], [-3.57, 5.75, 45.62], [-1.13, 4.67, 45.7], [-3.6, -3.0, 45.12], [-2.83, 4.03, 45.12], [-5.3, -2.45, 44.54], [-5.25, 4.45, 44.23], [-2.74, -2.1, 43.6], [-2.34, 5.05, 43.34], [-6.35, -2.69, 42.75], [-2.75, 6.78, 42.73], [-5.57, -1.04, 42.16], [-4.75, -3.64, 42.23], [-4.62, 3.67, 41.77], [-3.83, 6.28, 41.21], [-2.21, 4.18, 40.72], [-3.31, 0.02, 40.8], [-4.01, 4.64, 40.21], [-5.01, -0.61, 40.22], [-5.61, 5.21, 39.49], [-3.93, 2.87, 39.33], [-3.09, 5.5, 38.66], [-4.55, 0.35, 38.44], [-6.68, 4.86, 37.61], [-1.35, 5.16, 37.84], [-4.02, -2.76, 36.96], [-5.11, 3.87, 37.14], [-3.17, 2.03, 36.96], [-2.24, 4.61, 36.25], [-4.08, -0.37, 35.54], [-3.65, 7.53, 35.78], [-2.5, 2.87, 35.4], [-3.65, -2.24, 35.11], [-3.65, 3.58, 34.23], [-5.64, -2.05, 34.72]], "largest_force_eV_per_A": 0.021}, "run_times": ["structure search with the learned potential PET-MAD and D3 (196 atoms): 842 s on 16 vCPUs (AMD EPYC).", "r²SCAN+rVV10 potentials and edges of a bulk crystal in our DFT code, 2 runs (6 to 14 atoms): 4 to 13 s each on 16 vCPUs (AMD EPYC).", "HSE06 band edges of a bulk crystal in our DFT code, 2 runs (6 to 14 atoms): 17 to 31 s each on 16 vCPUs (AMD EPYC, Intel Xeon).", "r²SCAN+rVV10 relaxation of a slab in our DFT code, 3 runs (84 to 196 atoms): 44 to 625 s each on 16 vCPUs (AMD EPYC).", "r²SCAN+rVV10 single point of a slab in our DFT code (196 atoms): 722 s on 60 vCPUs (Intel Xeon).", "r²SCAN+rVV10 single point of a slab in our DFT code, 2 runs (84 to 112 atoms): 84 to 128 s each on 16 vCPUs (AMD EPYC)."]}